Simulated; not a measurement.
{"material": "perovskite SrTiO₃ with 1 Nd for Sr and 1 Al for Ti in 8 formula units, with its cations in a quasi-random order, stress-free", "wanted": "its energy against competing phases", "series": ["perovskite SrTiO₃ with 1 M for Sr and 1 Al for Ti in 8 formula units, with its cations in a quasi-random order, stress-free: M changes", "perovskite SrTiO₃ with n times 1 Nd for Sr and 1 Al for Ti, with its cations in a quasi-random order, stress-free: the share changes", "perovskite ATiO₃ with 1 Nd for A and 1 Al for Ti in 8 formula units, with its cations in a quasi-random order, stress-free: A changes"], "method": "Plane-wave PAW DFT in VASP 6.6.1 (a patched build, r10), at 0 K and without spin, in a neutral periodic cell, Sr₇NdTi₇AlO₂₄. It has a cutoff of 600 eV, mostly the GW potentials, a correction for Pulay stress, and 8 k-points, moved a quarter of a step off Γ. The 4f shell of Nd is held in the core. Its cations' order is the one in that cell whose pair correlations are nearest to a random alloy's. The learned potential PET-MAD searched for distortions from 34 shaken starts, and PBEsol relaxed its lowest minimum. Each functional relaxed the atoms and the lattice itself, and went on downhill wherever a vibration at Γ was unstable, alone or with a strain, whose stiffness was taken from the learned potential. So only distortions with this cell's period were tried. Each other phase has its own search and relaxations, in a cell and on a k-mesh of its own. HSE06's energies are for the r²SCAN+rVV10 structures, as PBEsol's on a fine k-mesh plus the hybrid's change from it on a coarse one.", "definitions": "A formula unit is that of the undoped host, SrTiO₃, with its share of any added or missing atoms. Energies have no zero-point or thermal part, and no surfaces. A cell's framework is the bonds of the cations on Ti's sites, up to 1.3 times each one's mean length. The cell counts as its phase while it keeps most of the ideal framework's bonds, gains few others, and keeps roughly its shape, so it may be tilted, distorted, or rebuilt around a dopant. Coordinations are Hoppe's effective ones. Other compounds of these elements, which weren't tried, may lie lower.", "known_errors": ["These energies have no check against measurements for such oxides.", "In four cases, finer k-meshes moved these energies by up to 1.5 meV per formula unit (6% of that difference), and HSE06's by up to 4 meV (1% of that one).", "A doped cell is one arrangement, and not an average over them. So the arrangement, and the cell's shape, can decide the sign of a change, and of a trend with the share.", "The learned potential slightly favours polar forms. Of the first 135 cells that were searched again from another seed, two ended lower, by 1 and 4 meV per formula unit. "], "a_formula_unit_could_split_into": {"perovskite SrTiO₃": 0.875, "perovskite NdAlO₃": 0.125}, "its energy over the compounds into which it could split, in meV per formula unit": {"r²SCAN+rVV10": 45.4, "PBEsol": 37.2, "LDA": 33.9, "HSE06": 48.4, "methods_agree_on_the_sign": "yes"}, "each_phase_in_r²SCAN+rVV10": {"perovskite": {"space_group": "P1", "a_b_c_A": [3.868, 3.881, 3.882], "volume_per_formula_unit_A3": 58.27, "mean_bond_A_and_coordination": {"Sr": [2.717, 11.2], "Nd": [2.619, 10.4], "Ti": [1.948, 6.0], "Al": [1.927, 6.0]}, "framework's_bonds": {"ideal": 48, "lost": 0, "new": 0}, "largest_shift_from_an_ideal_site_A": 0.37, "HSE06_gap_eV": 3.51}, "perovskite SrTiO₃": {"space_group": "Cc", "a_b_c_A": [3.899, 3.899, 3.894], "volume_per_formula_unit_A3": 59.2, "mean_bond_A_and_coordination": {"Sr": [2.743, 11.7], "Ti": [1.949, 5.9]}, "framework's_bonds": {"ideal": 24, "lost": 0, "new": 0}, "largest_shift_from_an_ideal_site_A": 0.13, "HSE06_gap_eV": 3.49}, "perovskite NdAlO₃": {"space_group": "R-3c", "a_b_c_A": [3.747, 3.747, 3.746], "volume_per_formula_unit_A3": 52.6, "mean_bond_A_and_coordination": {"Nd": [2.577, 10.2], "Al": [1.89, 6.0]}, "framework's_bonds": {"ideal": 24, "lost": 0, "new": 0}, "largest_shift_from_an_ideal_site_A": 0.25, "HSE06_gap_eV": 5.61}}, "run_times": ["a search with the learned potential PET-MAD, 3 runs (20 to 40 atoms): 71 to 214 s each on 16 vCPUs (AMD EPYC).", "PBEsol relaxation in VASP, 4 runs (40 atoms): 237 to 1,278 s each on 32 vCPUs (AMD EPYC, Intel Xeon).", "PBEsol forces on displaced atoms in VASP, 13 runs (40 atoms): 1,156 to 2,064 s each on 32 vCPUs (AMD EPYC, Intel Xeon).", "r²SCAN+rVV10 relaxation in VASP, 2 runs (40 atoms): 659 to 1,461 s each on 32 vCPUs (AMD EPYC).", "PBEsol permittivity and Born charges by perturbation theory in VASP, 2 runs (40 atoms): 1,437 to 1,652 s each on 32 vCPUs (AMD EPYC, Intel Xeon).", "r²SCAN+rVV10 forces on displaced atoms in VASP, 7 runs (40 atoms): 835 to 1,100 s each on 32 vCPUs (AMD EPYC, Intel Xeon).", "r²SCAN+rVV10 relaxation under constant forces in VASP, 4 runs (40 atoms): 822 to 1,583 s each on 32 vCPUs (AMD EPYC, Intel Xeon).", "r²SCAN+rVV10 levels on a fine mesh in VASP (40 atoms): 922 s on 32 vCPUs (AMD EPYC).", "PBEsol relaxation under constant forces in VASP, 2 runs (40 atoms): 466 to 703 s each on 32 vCPUs (AMD EPYC, Intel Xeon).", "PBEsol levels on a fine mesh in VASP, 2 runs (40 atoms): 567 to 594 s each on 32 vCPUs (AMD EPYC, Intel Xeon).", "LDA relaxation in VASP (40 atoms): 805 s on 32 vCPUs (AMD EPYC).", "LDA forces on displaced atoms in VASP, 3 runs (40 atoms): 527 to 1,366 s each on 32 vCPUs (AMD EPYC, Intel Xeon).", "LDA permittivity and Born charges by perturbation theory in VASP (40 atoms): 1,399 s on 32 vCPUs (AMD EPYC).", "LDA relaxation under constant forces in VASP, 2 runs (40 atoms): 489 to 671 s each on 32 vCPUs (AMD EPYC, Intel Xeon).", "LDA levels on a fine mesh in VASP (40 atoms): 325 s on 32 vCPUs (Intel Xeon).", "HSE06 single point in VASP, 3 runs (20 to 40 atoms): 289 to 1,226 s each on 32 vCPUs (AMD EPYC).", "dielectric-dependent hybrid single point in VASP (40 atoms): 1,044 s on 32 vCPUs (AMD EPYC).", "PBEsol relaxation in VASP, 4 runs (20 atoms): 75 to 316 s each on 16 vCPUs (AMD EPYC).", "PBEsol forces on displaced atoms in VASP, 4 runs (20 atoms): 328 to 1,289 s each on 16 vCPUs (AMD EPYC).", "r²SCAN+rVV10 relaxation in VASP, 5 runs (20 atoms): 293 to 1,280 s each on 16 vCPUs (AMD EPYC).", "PBEsol permittivity and Born charges by perturbation theory in VASP, 2 runs (20 atoms): 369 to 1,308 s each on 16 vCPUs (AMD EPYC).", "r²SCAN+rVV10 forces on displaced atoms in VASP, 9 runs (20 atoms): 351 to 840 s each on 16 vCPUs (AMD EPYC).", "LDA relaxation in VASP, 3 runs (20 atoms): 202 to 856 s each on 16 vCPUs (AMD EPYC).", "LDA forces on displaced atoms in VASP, 5 runs (20 atoms): 135 to 369 s each on 16 vCPUs (AMD EPYC, Intel Xeon).", "PBEsol levels on a fine mesh in VASP, 2 runs (20 atoms): 79 to 176 s each on 16 vCPUs (AMD EPYC)."]}